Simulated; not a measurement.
{"material": "I4/mmm WSi₂(110) on P-3m1 SnSe₂(0001)", "family": "metals on semiconductors and insulators", "design": {"substrate": "SnSe2", "film": "WSi2", "fit": 1}, "method": "One abrupt interface between two stoichiometric slabs in vacuum, at 0 K, with the film strained to the substrate. Indices are on the axes of each space group's standard setting. Each crystal was relaxed beforehand in r²SCAN+rVV10 in VASP. The learned potential PET-MAD ranked its faces and endings, and with D3 chose the arrangement, and but for magnetic metals and some other magnets set the film's thinning and inner displacements and each slab's far face, which DFT holds as they are. r²SCAN+rVV10 in our DFT code (PAW, 480 eV, dipole correction) relaxed up to 6 Å on each side of the interface, and the same atoms of each slab alone, for up to three pairs of endings. The values are those of the pair with the highest work of separation less the cost of its two cuts, which is the potential's less what the bare slabs gain in DFT. Band edges are those of the unstrained bulk crystals in HSE06, plus any spin–orbit shift from r²SCAN in VASP, lined up by the atoms' potentials in each slab's middle, and followed to the interface along any field there.", "check_against_measurements": {"summary": "The barriers were compared with published measurements on 249 pairs, whatever face was measured and with a pair's two barriers related by its measured gap, and were 0.45 eV off for electrons and 0.53 for holes (root mean square), with the largest misses on wide gaps. Their differences between two substrates under one metal beat predicting none, though for electrons only narrowly without the gaps of over 5 eV, but those between two metals on one substrate didn't: they were 0.44 eV off against 0.38, though 70% of those measured at 0.2 eV or more had the right sign. The works were compared with those of 62 pairs, mostly from liquid drops on ceramics or glass and then raised by 28% (the median by which the solid metals' calculated surface energies exceed their liquids' measured surface tensions), and were 0.76 J/m² too high on average, most of all on nitrides, SiC and diamond, and their differences were worse than predicting none (1.04 against 0.54 J/m²). The dipole is unchecked. Where two metals' barriers were calculated to differ by 0.65 eV or more, the measured difference was typically a third of that, so a ranking of metals is the calculation's, and may not hold in real contacts. The 25 electron barriers that were calculated at 0.6 eV or less, with 1.5 eV or more for holes, were 0.5 eV too low on average. About a fifth of the library was added after this comparison: most of its magnets, ordered alloys and semimetals, every crystal of over 24 atoms, and those with Pr, Nd or a noble gas. Eleven electron barriers with those metals, seven of them Cr's, were then 0.77 eV off, or 0.43 without Cr on BN, which was 2.2 eV too low. Three more were stopped unfinished.", "properties": {"electron barrier": {"bar": "missed, with an error in a change of substrate of 0.63 eV, against a bar of 0.40 and 1.31 for predicting no change", "least_change_taken_as_resolved": "0.65 eV"}, "hole barrier": {"bar": "missed, with an error in a change of substrate of 0.80 eV, against a bar of 0.40 and 1.71 for predicting no change", "least_change_taken_as_resolved": "0.8 eV"}}, "failed": {"a barrier's change between two metals on one substrate": "an error of 0.44 eV, against a bar of 0.40 and 0.38 for predicting no change", "work of separation": "an error in a change of 1.04 J/m², against a bar of 0.45 and 0.54 for predicting no change"}}, "known_limit": "Against measurements of liquid metals on crystals with a gap, this method's works of separation did worse than predicting no change. They are those of ideal, clean faces, and can be many times the measured ones, above all on diamond, SiC and nitrides.", "warnings": ["Nothing tests how far the two crystals would react in time, or whether this interface could be grown. Other faces, endings or oxygen contents can give very different values."], "caution": "Some of these results are doubtful; see the notes after them.", "substrate": {"formula": "SnSe2", "space_group": "P-3m1", "lattice_lengths_A": [3.835, 3.835, 6.22], "face": "(0001)", "cells_in_the_ending": 1, "outer_planes_before_relaxing": "Se, Sn at 1.6 Å", "on_the_relaxed_bare_face": "each element's outermost atom lies at a depth of 0.0 Å for Se and 1.6 Å for Sn", "hse06_gap_eV": 1.27, "r2scan_rvv10_gap_without_spin_orbit_coupling_eV": 0.89, "spin_orbit_coupling_included": true, "bare_ionisation_energy_eV": 6.45, "bare_electron_affinity_eV": 5.18}, "film": {"formula": "WSi2", "space_group": "I4/mmm", "lattice_lengths_A": [3.204, 3.204, 7.795], "face": "(110)", "cells_in_the_ending": 1, "outer_planes_before_relaxing": "WSi₂, WSi₂ at 2.3 Å", "on_the_relaxed_bare_face": "each element's outermost atom lies at a depth of 0.0 Å for Si and 0.2 Å for W", "note": "The lattice lengths are the unstrained crystal's, and the bare levels the strained film's.", "bare_work_function_eV": 4.31}, "fit": "3 cells of WSi₂(110) on 4 of SnSe₂(0001), with [3-3-1] along [11-20], in 50.9 Å² and 102 atoms; the film is strained by −1.6% and −2.3% in the plane and +0.6% along its normal", "values": {"electron_barrier_eV": 0.05, "hole_barrier_eV": 1.22, "work_of_separation_J_per_m2": 1.23, "shortest_distance_across_A": 2.42, "interface_dipole_eV": -0.93}, "standard_errors": {"electron_barrier_eV": 0.2, "hole_barrier_eV": 0.2, "interface_dipole_eV": 0.2}, "definitions": {"electron_barrier_eV": "The substrate's conduction edge less the Fermi level.", "hole_barrier_eV": "The Fermi level less the substrate's valence edge.", "work_of_separation_J_per_m2": "The energy to part the interface into two relaxed slabs, with the film still strained.", "shortest_distance_across_A": "The shortest distance between an atom of the substrate and one of the film.", "interface_dipole_eV": "How far joining raises the film's levels against the substrate's, from where a common vacuum level puts them.", "standard_errors": "Rough allowances for tied endings, a field in a slab, charge in r²SCAN's bands or a semimetal's gap on the k-mesh. They aren't statistical, and leave out the method's own error."}, "search": ["the learned potential PET-MAD, with D3's dispersion, relaxed 32 placings, and has a work of separation of 1.48 J/m² for this one", "SnSe₂ ends, before relaxing and in one cell of its face, in Se, Sn at 1.6 Å", "WSi₂ ends, before relaxing and in one cell of its face, in WSi₂, WSi₂ at 2.3 Å"], "other_endings": [], "bonding": "shortest distance across 2.42 Å (Si–Se, the film's atom first); contacts within 1.17 times their covalent radii and 0.7 Å of both atoms' shortest: Si–Se 2.0 per nm² at 2.42 Å, W–Se 5.9 per nm² at 2.61–2.63 Å", "structure": {"cell_A": [[7.669, 0.0, 0.0], [-3.834, 6.642, 0.0], [0.0, 0.0, 50.4]], "symbols": "Se Sn Se Se Sn Se Se Sn Se Se Sn Se Se Sn Se Se Sn Se Se Sn Se Se Sn Se Se Sn Se Se Sn Se Se Sn Se Se Sn Se Se Sn Se Se Sn Se Se Sn Se Se Sn Se W Si Si W Si Si W Si Si W Si Si W Si Si W Si Si W Si Si W Si Si W Si Si W Si Si W Si Si W Si Si W Si Si W Si Si W Si Si W Si Si W Si Si W Si Si", "substrate_atoms": 48, "positions_from_the_learned_potential_A": [[1.92, 1.11, 7.38], [0.01, 0.0, 8.95], [0.0, 2.22, 10.52], [1.92, 1.11, 13.55], [0.0, 0.0, 15.13], [0.0, 2.21, 16.7], [1.92, 1.11, 19.77], [0.0, 0.0, 21.35], [0.0, 2.21, 22.92], [2.06, 1.17, 25.86], [0.11, 0.07, 27.29], [0.02, 2.26, 28.93], [0.01, 4.43, 7.38], [-1.91, 3.32, 8.95], [-1.91, 5.54, 10.52], [0.0, 4.43, 13.55], [-1.92, 3.32, 15.13], [-1.92, 5.53, 16.7], [0.0, 4.43, 19.77], [-1.92, 3.32, 21.35], [-1.92, 5.53, 22.92], [-0.12, 4.56, 25.85], [5.74, 3.22, 27.26], [-2.15, 5.78, 29.27], [5.76, 1.11, 7.38], [3.84, 0.0, 8.95], [3.84, 2.22, 10.52], [5.75, 1.11, 13.55], [3.83, -0.0, 15.13], [3.83, 2.21, 16.7], [5.75, 1.11, 19.77], [3.83, -0.0, 21.35], [3.83, 2.21, 22.92], [5.72, 0.97, 25.86], [3.83, 0.02, 27.7], [4.14, 2.33, 29.26], [3.84, 4.43, 7.38], [1.93, 3.32, 8.95], [1.92, 5.54, 10.52], [3.83, 4.43, 13.55], [1.92, 3.32, 15.13], [1.92, 5.53, 16.7], [3.83, 4.43, 19.77], [1.92, 3.32, 21.35], [1.92, 5.53, 22.92], [3.83, 4.45, 25.8], [1.82, 3.41, 27.25], [1.85, 5.25, 29.25], [3.21, 3.35, 42.84], [1.92, 1.11, 43.01], [-3.17, 5.58, 43.02], [1.29, 0.03, 40.62], [3.85, 4.46, 40.7], [2.57, 2.24, 40.7], [3.21, 3.35, 38.4], [1.93, 1.13, 38.4], [-3.18, 5.57, 38.4], [1.29, 0.03, 36.15], [3.85, 4.46, 36.15], [2.57, 2.24, 36.15], [3.2, 3.35, 33.92], [1.93, 1.14, 33.87], [-3.18, 5.57, 33.88], [5.09, 2.26, 31.66], [3.85, 4.46, 31.68], [2.52, 2.26, 31.59], [-0.62, 1.14, 42.84], [1.92, 5.54, 43.01], [0.67, 3.37, 43.02], [1.29, 4.46, 40.62], [0.02, 2.25, 40.7], [6.4, 0.03, 40.7], [-0.63, 1.13, 38.4], [1.93, 5.56, 38.4], [0.66, 3.35, 38.4], [1.29, 4.46, 36.14], [0.01, 2.24, 36.15], [6.41, 0.03, 36.14], [-0.62, 1.14, 33.92], [1.94, 5.57, 33.86], [0.65, 3.34, 33.85], [1.32, 0.0, 31.67], [0.01, 2.23, 31.44], [6.44, 0.09, 31.58], [-0.62, 5.56, 42.84], [-1.91, 3.33, 43.01], [4.5, 1.16, 43.02], [5.13, 2.24, 40.62], [3.85, 0.03, 40.7], [-1.26, 4.45, 40.7], [-0.63, 5.56, 38.4], [-1.9, 3.34, 38.4], [4.49, 1.14, 38.4], [5.12, 2.24, 36.15], [3.85, 0.03, 36.15], [-1.26, 4.46, 36.15], [-0.62, 5.56, 33.92], [-1.9, 3.35, 33.87], [4.49, 1.14, 33.88], [1.32, 4.49, 31.66], [3.85, 0.03, 31.67], [-1.21, 4.43, 31.59]], "relaxed_positions_A": [[1.92, 1.11, 7.38], [0.01, 0.0, 8.95], [0.0, 2.22, 10.52], [1.92, 1.11, 13.55], [0.0, 0.0, 15.13], [0.0, 2.21, 16.7], [1.92, 1.11, 19.77], [0.0, 0.0, 21.35], [0.0, 2.21, 22.92], [2.07, 1.15, 25.89], [0.11, 0.05, 27.31], [0.04, 2.27, 28.97], [0.01, 4.43, 7.38], [-1.91, 3.32, 8.95], [-1.91, 5.54, 10.52], [0.0, 4.43, 13.55], [-1.92, 3.32, 15.13], [-1.92, 5.53, 16.7], [0.0, 4.43, 19.77], [-1.92, 3.32, 21.35], [-1.92, 5.53, 22.92], [-0.09, 4.58, 25.9], [5.73, 3.26, 27.29], [-2.1, 5.7, 29.28], [5.76, 1.11, 7.38], [3.84, 0.0, 8.95], [3.84, 2.22, 10.52], [5.75, 1.11, 13.55], [3.83, 0.0, 15.13], [3.83, 2.21, 16.7], [5.75, 1.11, 19.77], [3.83, 0.0, 21.35], [3.83, 2.21, 22.92], [5.71, 0.99, 25.91], [3.85, 0.02, 27.75], [4.08, 2.34, 29.28], [3.84, 4.43, 7.38], [1.93, 3.32, 8.95], [1.92, 5.54, 10.52], [3.83, 4.43, 13.55], [1.92, 3.32, 15.13], [1.92, 5.53, 16.7], [3.83, 4.43, 19.77], [1.92, 3.32, 21.35], [1.92, 5.53, 22.92], [3.84, 4.46, 25.78], [1.86, 3.42, 27.26], [1.91, 5.29, 29.24], [3.2, 3.35, 42.91], [1.91, 1.12, 43.09], [-3.17, 5.59, 43.1], [1.28, 0.03, 40.7], [3.84, 4.46, 40.78], [2.56, 2.24, 40.78], [3.2, 3.35, 38.48], [1.92, 1.13, 38.48], [-3.19, 5.57, 38.48], [1.28, 0.03, 36.2], [3.84, 4.46, 36.21], [2.56, 2.25, 36.21], [3.19, 3.34, 33.94], [1.92, 1.14, 33.91], [-3.18, 5.57, 33.92], [5.1, 2.25, 31.69], [3.85, 4.45, 31.71], [2.52, 2.25, 31.63], [-0.63, 1.14, 42.91], [1.91, 5.54, 43.09], [0.66, 3.37, 43.1], [1.28, 4.46, 40.7], [0.01, 2.25, 40.78], [6.39, 0.03, 40.78], [-0.64, 1.14, 38.48], [1.92, 5.56, 38.48], [0.65, 3.35, 38.48], [1.28, 4.46, 36.2], [0.0, 2.24, 36.2], [6.4, 0.03, 36.19], [-0.63, 1.14, 33.94], [1.93, 5.56, 33.89], [0.64, 3.34, 33.9], [1.31, 0.0, 31.69], [-0.0, 2.22, 31.39], [6.43, 0.08, 31.61], [-0.63, 5.56, 42.91], [-1.92, 3.33, 43.09], [4.49, 1.16, 43.1], [5.12, 2.25, 40.7], [3.84, 0.03, 40.78], [-1.27, 4.46, 40.78], [-0.64, 5.56, 38.48], [-1.91, 3.35, 38.48], [4.48, 1.14, 38.48], [5.12, 2.24, 36.2], [3.84, 0.03, 36.21], [-1.27, 4.46, 36.21], [-0.63, 5.56, 33.94], [-1.91, 3.34, 33.91], [4.48, 1.14, 33.92], [1.31, 4.48, 31.67], [3.85, 0.02, 31.72], [-1.22, 4.42, 31.62]], "largest_force_eV_per_A": 0.026}, "notes_on_the_results": {"warnings": ["The Fermi level has reached r²SCAN's own conduction band, whose carriers hold it back, so the barriers are less sure. The edges are read just behind the relaxed atoms."]}, "run_times": ["structure search with the learned potential PET-MAD and D3 (102 atoms): 115 s on 16 vCPUs (AMD EPYC).", "r²SCAN+rVV10 potentials and edges of a bulk crystal in our DFT code (3 atoms): 5 s on 16 vCPUs (Intel Xeon).", "HSE06 band edges of a bulk crystal in our DFT code (3 atoms): 6 s on 16 vCPUs (AMD EPYC).", "r²SCAN+rVV10 relaxation of a slab in our DFT code, 3 runs (48 to 102 atoms): 87 to 864 s each on 16 vCPUs (AMD EPYC, Intel Xeon).", "r²SCAN+rVV10 single point of a slab in our DFT code, 3 runs (48 to 102 atoms): 66 to 398 s each on 16 vCPUs (AMD EPYC, Intel Xeon)."]}